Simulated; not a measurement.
{"material": "P2₁3 PtAl(111) on P-3m1 CaO₂H₂(0001)", "family": "metals on semiconductors and insulators", "design": {"substrate": "CaO2H2", "film": "PtAl", "fit": 1}, "method": "One abrupt interface between two stoichiometric slabs in vacuum, at 0 K, with the film strained to the substrate. Indices are on the axes of each space group's standard setting. Each crystal was relaxed beforehand in r²SCAN+rVV10 in VASP. The learned potential PET-MAD ranked its faces and endings, and with D3 chose the arrangement, and but for magnetic metals and some other magnets set the film's thinning and inner displacements and each slab's far face, which DFT holds as they are. r²SCAN+rVV10 in our DFT code (PAW, 480 eV, dipole correction) relaxed up to 6 Å on each side of the interface, and the same atoms of each slab alone, for up to three pairs of endings. The values are those of the pair with the highest work of separation less the cost of its two cuts, which is the potential's less what the bare slabs gain in DFT. Band edges are those of the unstrained bulk crystals in HSE06, plus any spin–orbit shift from r²SCAN in VASP, lined up by the atoms' potentials in each slab's middle, and followed to the interface along any field there.", "check_against_measurements": {"summary": "The barriers were compared with published measurements on 249 pairs, whatever face was measured and with a pair's two barriers related by its measured gap, and were 0.45 eV off for electrons and 0.53 for holes (root mean square), with the largest misses on wide gaps. Their differences between two substrates under one metal beat predicting none, though for electrons only narrowly without the gaps of over 5 eV, but those between two metals on one substrate didn't: they were 0.44 eV off against 0.38, though 70% of those measured at 0.2 eV or more had the right sign. The works were compared with those of 62 pairs, mostly from liquid drops on ceramics or glass and then raised by 28% (the median by which the solid metals' calculated surface energies exceed their liquids' measured surface tensions), and were 0.76 J/m² too high on average, most of all on nitrides, SiC and diamond, and their differences were worse than predicting none (1.04 against 0.54 J/m²). The dipole is unchecked. Where two metals' barriers were calculated to differ by 0.65 eV or more, the measured difference was typically a third of that, so a ranking of metals is the calculation's, and may not hold in real contacts. The 25 electron barriers that were calculated at 0.6 eV or less, with 1.5 eV or more for holes, were 0.5 eV too low on average. About a fifth of the library was added after this comparison: most of its magnets, ordered alloys and semimetals, every crystal of over 24 atoms, and those with Pr, Nd or a noble gas. Eleven electron barriers with those metals, seven of them Cr's, were then 0.77 eV off, or 0.43 without Cr on BN, which was 2.2 eV too low. Three more were stopped unfinished.", "properties": {"electron barrier": {"bar": "missed, with an error in a change of substrate of 0.63 eV, against a bar of 0.40 and 1.31 for predicting no change", "least_change_taken_as_resolved": "0.65 eV"}, "hole barrier": {"bar": "missed, with an error in a change of substrate of 0.80 eV, against a bar of 0.40 and 1.71 for predicting no change", "least_change_taken_as_resolved": "0.8 eV"}}, "failed": {"a barrier's change between two metals on one substrate": "an error of 0.44 eV, against a bar of 0.40 and 0.38 for predicting no change", "work of separation": "an error in a change of 1.04 J/m², against a bar of 0.45 and 0.54 for predicting no change"}}, "known_limit": "Against measurements of liquid metals on crystals with a gap, this method's works of separation did worse than predicting no change. They are those of ideal, clean faces, and can be many times the measured ones, above all on diamond, SiC and nitrides.", "warnings": ["Nothing tests how far the two crystals would react in time, or whether this interface could be grown. Other faces, endings or oxygen contents can give very different values."], "caution": "Some of these results are doubtful; see the notes after them.", "substrate": {"formula": "CaO2H2", "space_group": "P-3m1", "lattice_lengths_A": [3.573, 3.573, 4.729], "face": "(0001)", "cells_in_the_ending": 1, "outer_planes_before_relaxing": "H, O at 1.0 Å, Ca at 2.1 Å", "on_the_relaxed_bare_face": "each element's outermost atom lies at a depth of 0.0 Å for H, 1.0 Å for O and 2.1 Å for Ca", "hse06_gap_eV": 6.14, "r2scan_rvv10_gap_without_spin_orbit_coupling_eV": 4.93, "spin_orbit_coupling_included": false, "bare_ionisation_energy_eV": 5.85, "bare_electron_affinity_eV": -0.29}, "film": {"formula": "PtAl", "space_group": "P2_13", "lattice_lengths_A": [4.869, 4.869, 4.869], "face": "(111)", "cells_in_the_ending": 1, "outer_planes_before_relaxing": "Al, Pt₃ at 0.9 Å, Al₃ at 1.8 Å, PtAl at 2.7 Å", "on_the_relaxed_bare_face": "each element's outermost atom lies at a depth of 0.0 Å for Al and 0.7 Å for Pt", "note": "The lattice lengths are the unstrained crystal's, and the bare levels the strained film's.", "bare_work_function_eV": 4.76}, "fit": "1 cell of PtAl(111) on 4 of CaO₂H₂(0001), with [01-1] along [11-20], in 44.2 Å² and 120 atoms; the film is strained by +3.8% and +3.8% in the plane and −3.2% along its normal", "values": {"electron_barrier_eV": 2.05, "hole_barrier_eV": 4.09, "work_of_separation_J_per_m2": 0.88, "shortest_distance_across_A": 1.83, "interface_dipole_eV": 3.0}, "standard_errors": {}, "definitions": {"electron_barrier_eV": "The substrate's conduction edge less the Fermi level.", "hole_barrier_eV": "The Fermi level less the substrate's valence edge.", "work_of_separation_J_per_m2": "The energy to part the interface into two relaxed slabs, with the film still strained.", "shortest_distance_across_A": "The shortest distance between an atom of the substrate and one of the film.", "interface_dipole_eV": "How far joining raises the film's levels against the substrate's, from where a common vacuum level puts them."}, "search": ["the learned potential PET-MAD, with D3's dispersion, relaxed 48 placings of 3 pairs of endings, and has a work of separation of 0.91 J/m² for this one", "CaO₂H₂ ends, before relaxing and in one cell of its face, in H, O at 1.0 Å, Ca at 2.1 Å", "PtAl ends, before relaxing and in one cell of its face, in Al, Pt₃ at 0.9 Å, Al₃ at 1.8 Å, PtAl at 2.7 Å", "PtAl is chiral, and the search may have laid it in either hand"], "other_endings": ["in the same DFT with PtAl ending in PtAl, Pt₃ at 1.1 Å, Al₃ at 1.9 Å, PtAl at 2.9 Å, which ranks 0.04 J/m² behind: electron barrier 1.82 eV, hole barrier 4.32 eV, dipole +3.12 eV and work of separation 0.91 J/m², with a bare work function of 4.65 eV for PtAl and Al–O nearest across (its joined cell's furthest atom, of H, moved 1.42 Å; less sure, for a rearranged joined cell)", "in the same DFT with PtAl ending in Pt₃, Al₃ at 0.9 Å, PtAl at 1.8 Å, Pt₃ at 2.8 Å, which ranks 0.51 J/m² behind: electron barrier 4.36 eV, hole barrier 1.78 eV, dipole +1.08 eV and work of separation 0.43 J/m², with a bare work function of 5.15 eV for PtAl and Pt–H nearest across (its joined cell's furthest atom, of Pt, moved 0.29 Å)"], "bonding": "shortest distance across 1.83 Å (Al–O, the film's atom first); contacts within 1.17 times their covalent radii and 0.7 Å of both atoms' shortest: Al–O 2.3 per nm² at 1.83 Å", "structure": {"cell_A": [[7.145, 0.0, 0.0], [-3.573, 6.188, 0.0], [0.0, 0.0, 46.08]], "symbols": "H O Ca O H H O Ca O H H O Ca O H H O Ca O H H O Ca O H H O Ca O H H O Ca O H H O Ca O H H O Ca O H H O Ca O H H O Ca O H H O Ca O H H O Ca O H H O Ca O H H O Ca O H H O Ca O H Pt Al Al Al Pt Pt Pt Al Pt Al Al Al Pt Pt Pt Al Pt Al Al Al Pt Pt Pt Al Pt Al Al Al Pt Pt Pt Al Pt Al Al Al Pt Pt Pt Al", "substrate_atoms": 80, "positions_from_the_learned_potential_A": [[1.79, 1.02, 6.77], [1.79, 1.02, 7.72], [-3.57, 6.18, 8.86], [0.01, 2.05, 10.01], [0.0, 2.05, 10.97], [1.78, 1.03, 11.55], [1.79, 1.03, 12.51], [0.0, 0.0, 13.66], [-0.0, 2.06, 14.81], [-0.0, 2.06, 15.78], [1.79, 1.03, 16.27], [1.79, 1.03, 17.24], [0.0, 0.0, 18.39], [-0.0, 2.06, 19.54], [-0.04, 2.06, 20.5], [1.86, 1.25, 21.02], [1.83, 1.16, 21.98], [-3.47, 6.18, 22.9], [-0.14, 1.87, 24.22], [0.06, 1.89, 25.18], [0.01, 4.11, 6.77], [0.0, 4.12, 7.72], [-1.78, 3.09, 8.86], [-1.78, 5.15, 10.01], [-1.79, 5.15, 10.97], [-0.0, 4.12, 11.55], [-0.0, 4.13, 12.51], [-1.79, 3.09, 13.66], [-1.79, 5.16, 14.81], [-1.79, 5.16, 15.78], [-0.0, 4.13, 16.27], [-0.0, 4.13, 17.24], [-1.79, 3.09, 18.39], [-1.79, 5.16, 19.54], [-1.73, 5.1, 20.49], [0.2, 4.1, 21.17], [0.05, 4.15, 22.12], [5.33, 3.09, 23.17], [-1.8, 5.18, 24.14], [-1.88, 5.3, 25.11], [5.37, 1.02, 6.77], [5.36, 1.02, 7.72], [0.01, 6.18, 8.86], [3.58, 2.05, 10.01], [3.57, 2.05, 10.97], [5.36, 1.03, 11.55], [5.36, 1.03, 12.51], [3.57, -0.0, 13.66], [3.57, 2.06, 14.81], [3.57, 2.06, 15.78], [5.36, 1.03, 16.27], [5.36, 1.03, 17.24], [3.57, -0.0, 18.39], [3.57, 2.06, 19.54], [3.59, 2.07, 20.5], [5.28, 1.05, 21.0], [5.35, 1.01, 21.96], [3.53, 0.06, 23.14], [3.59, 2.07, 24.27], [3.51, 2.02, 25.24], [3.58, 4.11, 6.77], [3.58, 4.12, 7.72], [1.79, 3.09, 8.86], [1.79, 5.15, 10.01], [1.79, 5.15, 10.97], [3.57, 4.12, 11.55], [3.57, 4.13, 12.51], [1.79, 3.09, 13.66], [1.79, 5.16, 14.81], [1.79, 5.16, 15.78], [3.57, 4.13, 16.27], [3.57, 4.13, 17.24], [1.79, 3.09, 18.39], [1.79, 5.16, 19.54], [1.79, 5.22, 20.5], [3.36, 3.99, 21.1], [3.46, 4.05, 22.05], [1.73, 3.07, 23.37], [1.86, 5.6, 24.58], [5.68, 0.36, 24.64], [1.85, 1.14, 39.31], [6.66, 0.61, 38.75], [-0.1, 5.56, 38.74], [2.57, 3.42, 38.75], [4.44, 1.74, 38.04], [0.03, 3.08, 38.04], [-2.5, 4.77, 38.04], [1.85, 1.13, 36.98], [1.85, 5.26, 37.08], [-0.63, 4.61, 36.11], [3.65, 3.44, 36.1], [6.1, 1.54, 36.11], [-2.89, 5.88, 35.27], [3.68, 0.84, 35.27], [1.2, 2.86, 35.27], [1.85, 5.26, 34.39], [-1.72, 3.19, 34.26], [2.97, 2.59, 33.41], [0.04, 1.37, 33.41], [-1.02, 5.63, 33.41], [0.72, 3.79, 32.56], [3.69, 5.01, 32.56], [4.72, 0.78, 32.56], [-1.72, 3.19, 31.67], [1.85, 1.13, 31.53], [6.53, 0.51, 30.69], [0.05, 5.5, 30.67], [2.53, 3.58, 30.68], [4.3, 1.81, 29.85], [0.06, 2.92, 29.83], [-2.38, 4.86, 29.85], [1.83, 1.14, 28.98], [1.85, 5.27, 28.88], [-0.6, 4.6, 27.83], [3.58, 3.44, 27.87], [6.1, 1.47, 27.87], [-2.85, 5.84, 27.23], [3.65, 0.84, 27.26], [1.15, 2.84, 27.14], [1.83, 5.15, 26.32]], "relaxed_positions_A": [[1.79, 1.02, 6.77], [1.79, 1.02, 7.72], [-3.57, 6.18, 8.86], [0.01, 2.05, 10.01], [0.0, 2.05, 10.97], [1.78, 1.03, 11.55], [1.79, 1.03, 12.51], [0.0, 0.0, 13.66], [0.0, 2.06, 14.81], [0.0, 2.06, 15.78], [1.79, 1.03, 16.27], [1.79, 1.03, 17.24], [0.0, 0.0, 18.39], [0.0, 2.06, 19.54], [-0.04, 2.06, 20.5], [1.85, 1.2, 21.0], [1.82, 1.13, 21.96], [-3.48, 6.17, 22.94], [-0.11, 1.89, 24.2], [0.09, 1.88, 25.16], [0.01, 4.11, 6.77], [0.0, 4.12, 7.72], [-1.78, 3.09, 8.86], [-1.78, 5.15, 10.01], [-1.79, 5.15, 10.97], [-0.0, 4.12, 11.55], [0.0, 4.13, 12.51], [-1.79, 3.09, 13.66], [-1.79, 5.16, 14.81], [-1.79, 5.16, 15.78], [0.0, 4.13, 16.27], [0.0, 4.13, 17.24], [-1.79, 3.09, 18.39], [-1.79, 5.16, 19.54], [-1.73, 5.11, 20.5], [0.19, 4.09, 21.14], [0.05, 4.13, 22.09], [5.34, 3.09, 23.19], [-1.8, 5.18, 24.14], [-1.84, 5.33, 25.1], [5.37, 1.02, 6.77], [5.36, 1.02, 7.72], [0.01, 6.18, 8.86], [3.58, 2.05, 10.01], [3.57, 2.05, 10.97], [5.36, 1.03, 11.55], [5.36, 1.03, 12.51], [3.57, 0.0, 13.66], [3.57, 2.06, 14.81], [3.57, 2.06, 15.78], [5.36, 1.03, 16.27], [5.36, 1.03, 17.24], [3.57, 0.0, 18.39], [3.57, 2.06, 19.54], [3.59, 2.08, 20.5], [5.29, 1.05, 21.0], [5.35, 1.01, 21.96], [3.53, 0.05, 23.13], [3.59, 2.05, 24.24], [3.48, 2.01, 25.21], [3.58, 4.11, 6.77], [3.58, 4.12, 7.72], [1.79, 3.09, 8.86], [1.79, 5.15, 10.01], [1.79, 5.15, 10.97], [3.57, 4.12, 11.55], [3.57, 4.13, 12.51], [1.79, 3.09, 13.66], [1.79, 5.16, 14.81], [1.79, 5.16, 15.78], [3.57, 4.13, 16.27], [3.57, 4.13, 17.24], [1.79, 3.09, 18.39], [1.79, 5.16, 19.54], [1.79, 5.23, 20.5], [3.39, 4.02, 21.08], [3.48, 4.06, 22.04], [1.75, 3.05, 23.32], [1.85, 5.58, 24.61], [5.64, 0.35, 24.68], [1.85, 1.14, 39.31], [6.66, 0.61, 38.75], [-0.1, 5.56, 38.74], [2.57, 3.42, 38.75], [4.45, 1.74, 38.04], [0.03, 3.08, 38.04], [-2.5, 4.77, 38.04], [1.85, 1.13, 36.98], [1.85, 5.26, 37.08], [-0.63, 4.61, 36.11], [3.65, 3.43, 36.1], [6.1, 1.54, 36.11], [-2.89, 5.88, 35.27], [3.68, 0.84, 35.27], [1.2, 2.86, 35.27], [1.85, 5.26, 34.39], [-1.72, 3.19, 34.26], [2.97, 2.58, 33.41], [0.04, 1.37, 33.41], [-1.01, 5.63, 33.41], [0.72, 3.79, 32.56], [3.69, 5.01, 32.56], [4.72, 0.78, 32.56], [-1.72, 3.19, 31.67], [1.85, 1.13, 31.54], [6.55, 0.52, 30.69], [0.04, 5.51, 30.69], [2.53, 3.57, 30.69], [4.28, 1.82, 29.87], [0.06, 2.91, 29.85], [-2.37, 4.87, 29.87], [1.82, 1.14, 29.0], [1.85, 5.27, 28.92], [-0.59, 4.61, 27.85], [3.56, 3.45, 27.89], [6.09, 1.47, 27.87], [-2.86, 5.86, 27.26], [3.63, 0.86, 27.28], [1.14, 2.82, 27.18], [1.8, 5.17, 26.39]], "largest_force_eV_per_A": 0.024}, "notes_on_the_results": {"warnings": ["The joined cell has rearranged, moving an atom of H in CaO₂H₂ by 1.5 Å, and another search could end elsewhere."]}, "run_times": ["structure search with the learned potential PET-MAD and D3 (120 atoms): 393 s on 16 vCPUs (AMD EPYC).", "r²SCAN+rVV10 potentials and edges of a bulk crystal in our DFT code (5 atoms): 5 s on 16 vCPUs (AMD EPYC).", "HSE06 band edges of a bulk crystal in our DFT code (5 atoms): 4 s on 16 vCPUs (AMD EPYC).", "r²SCAN+rVV10 relaxation of a slab in our DFT code, 7 runs (40 to 120 atoms): 58 to 425 s each on 16 vCPUs (AMD EPYC, Intel Xeon).", "r²SCAN+rVV10 single point of a slab in our DFT code, 7 runs (40 to 120 atoms): 56 to 950 s each on 16 vCPUs (AMD EPYC, Intel Xeon)."]}